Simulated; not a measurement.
{"series": "Adsorption of light diatomic gases on bare bixbyite Y₂O₃(111)", "what_changes": "the molecule", "about": "These values are gathered from the members' own records, and the series may have further members that aren't given here. A pair of members is compared in the methods that have both. The methods disagree on it if two put it in opposite orders, each by more than any stated margin, and it's otherwise too close to tell if one is within that margin. Signs are counted likewise. A percentage is null where the mean size is within the margin. Agreement between methods doesn't show that they're right.", "quantities": [{"quantity": "adsorption energy, in eV", "methods_and_checks": ["Plane-wave PAW DFT, with one adsorbate in a periodic slab's cell. A learned potential proposed the poses, r²SCAN+rVV10 relaxed the best, and the other functionals took its lowest structure, which they relaxed again on metals and left as it was elsewhere, so another form may be lower in them. Each value is for the lowest structure found in which the adsorbate stays whole, counted from the clean slab and the free adsorbate, and is negative for binding. A member that reacted in every start, or in effect in its lowest structure, is missing. Reactions weren't searched for and no barrier was calculated, so a member with no remark on a lower product may be only metastable too. Members can also differ in their cell, as each one's coverage shows, and unlike surfaces in their slab's thickness and in how fully they're ended."], "members": [{"member": "H2", "note": "0.5 per nm²; H partly bonded to the surface's Y at 2.60 Å", "r²SCAN+rVV10": -0.17, "rev-vdW-DF2": -0.14, "RPBE-D3": -0.15, "HSE06-D3": -0.19, "ωB97M-V": -0.18}, {"member": "N2", "note": "0.5 per nm²; N bonded to the surface's Y at 2.75 Å", "r²SCAN+rVV10": -0.3, "rev-vdW-DF2": -0.26, "RPBE-D3": -0.23, "HSE06-D3": -0.3, "ωB97M-V": -0.28}, {"member": "CO", "note": "0.5 per nm²; C bonded to the surface's Y at 2.68 Å", "r²SCAN+rVV10": -0.5, "rev-vdW-DF2": -0.45, "RPBE-D3": -0.36, "HSE06-D3": -0.46, "ωB97M-V": -0.38}, {"member": "NO", "note": "0.5 per nm²; N bonded to the surface's Y at 2.52 Å; its class is unchecked against measurements", "r²SCAN+rVV10": -0.63, "rev-vdW-DF2": -0.61, "RPBE-D3": -0.47, "HSE06-D3": -0.46, "ωB97M-V": -0.33}, {"member": "O2", "note": "0.5 per nm²; O bonded to the surface's Y at 2.71 Å; its class is unchecked against measurements", "r²SCAN+rVV10": -0.34, "rev-vdW-DF2": -0.35, "RPBE-D3": -0.18, "HSE06-D3": -0.1, "ωB97M-V": -0.12}], "agreement": {"margin": 0.05, "all methods": {"on_each_member's_sign": {"agree": 5, "disagree": 0}, "on_each_pair's_order": {"agree": 6, "disagree": 2, "too_close_to_tell": 2}}, "rev-vdW-DF2 against r²SCAN+rVV10": {"on_each_member's_sign": {"agree": 5, "disagree": 0}, "on_each_pair's_order": {"agree": 9, "disagree": 0, "too_close_to_tell": 1}, "mean_difference": 0.026, "mean_absolute_difference_as_percent_of_the_mean_size": 7.7, "mean_absolute_difference_in_changes_between_members_as_percent_of_their_mean_size": 12.5}, "RPBE-D3 against r²SCAN+rVV10": {"on_each_member's_sign": {"agree": 5, "disagree": 0}, "on_each_pair's_order": {"agree": 8, "disagree": 0, "too_close_to_tell": 2}, "mean_difference": 0.11, "mean_absolute_difference_as_percent_of_the_mean_size": 28.4, "mean_absolute_difference_in_changes_between_members_as_percent_of_their_mean_size": 33.0}, "HSE06-D3 against r²SCAN+rVV10": {"on_each_member's_sign": {"agree": 5, "disagree": 0}, "on_each_pair's_order": {"agree": 7, "disagree": 1, "too_close_to_tell": 2}, "mean_difference": 0.086, "mean_absolute_difference_as_percent_of_the_mean_size": 24.2, "mean_absolute_difference_in_changes_between_members_as_percent_of_their_mean_size": 61.6}, "ωB97M-V against r²SCAN+rVV10": {"on_each_member's_sign": {"agree": 5, "disagree": 0}, "on_each_pair's_order": {"agree": 6, "disagree": 1, "too_close_to_tell": 3}, "mean_difference": 0.13, "mean_absolute_difference_as_percent_of_the_mean_size": 34.5, "mean_absolute_difference_in_changes_between_members_as_percent_of_their_mean_size": 73.2}}}]}